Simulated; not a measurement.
{"reaction": "WOF4 + HF → W(OH)F5", "what": "Addition in the gas: the H–F bond of HF adds across W=O, with F going to W.", "about": "One reaction of two uncharged molecules in the gas. The first is a precursor for atomic layer or chemical vapour deposition, a fragment of one or the product of its earlier exchanges, and the other a co-reactant, etchant, by-product or radical that it may meet. Such reactions run where doses overlap, and are only analogues of those on a surface. The reaction was listed by rule, so the same pair may react faster in another way, and its molecules may never have been made. Each is taken as a monomer, though some, such as BH3 and many of Al's, dimerise. Formulas show which atoms are joined, and no multiple bonds.", "method": {"program": "PySCF 2.15.1, in Gaussian basis sets with density fitting. Elements beyond Kr have scalar-relativistic core potentials, and lighter ones no relativity.", "search": "The learned potential OrbMol-v2 searched each molecule's shapes, conformers and spins. It sought the path from random guesses with the bonds half made, and by drawing the free molecules together, and followed each saddle down on both sides. Isomers of one complex are taken to interconvert freely.", "structures": "The lowest few forms of each molecule and the lowest path's saddles were relaxed in ωB97X-D3(BJ), in def2-TZVP with def2-SVP on C and H. So were that path's intermediates, and the reactants' complex and the deepest one where the potential binds them by over 34 kJ/mol, in one whole spin. That functional also gave the harmonic vibrations (by finite differences), the dipoles, the Mayer bond orders and the Hirshfeld charges, whose free atoms are spherical, spin-restricted Hartree–Fock ones. A structure that is marked as repeated is ωB97X-V's instead, as are its vibrations.", "energies": "Single points on those structures in def2-TZVPD, with no counterpoise correction. ωB97M-V is the main method, and each molecule has the spin that is lowest in it. Open shells are unrestricted, and so is a singlet saddle, pair's complex or molecule with a partly filled d shell, where ωB97X-D3(BJ) finds that lower. Those states were tested for stability only in that functional, from which the others start. The d⁰ molecules of Cr, Ru and Os were tested too, unless a doubt says otherwise, but are taken as open shells only where all four functionals prefer that by 8 kJ/mol or more, since exact exchange favours it. Other singlet molecules are restricted and untested. r²SCAN has no exact exchange, and usually puts barriers too low. Spin–orbit coupling is left out, but for the levels of free O, OH and halogen atoms, which are from separate first-order PBE0 runs in our DFT code.", "CCSD(T)": "On restricted Hartree–Fock orbitals with a frozen core, in def2-TZVPP, plus MP2's change on going to def2-QZVPP. It isn't extrapolated to a complete basis. Transition metals' outer s and p shells, and the d shells of Ga to Br and In to I, are correlated in these valence bases with no counterpoise correction, which overbinds their saddles and complexes (by up to 26 kJ/mol, or 39%, in a few tests in MP2).", "thermal_terms": "Ideal gases at 1 bar, of rigid rotors with unscaled harmonic vibrations, each in one conformer. The entropy of modes under about 100 cm⁻¹ is damped by Grimme's formula. All the methods share these terms.", "rates": "Transition-state theory from the free reactants over each saddle, with Eckart's tunnelling. That is in series with their meeting, as hard spheres 5 Å across, and with the products' parting, by detailed balance with such a meeting (or for a single product, with its falling apart at kT/h). They're forward rates, in the limit of high pressure, with any complex in a steady state. An error of 10 kJ/mol changes one eightfold at 300 °C. The shared entropies' error can be tenfold too, and isn't in the spread."}, "known_errors": ["Against measurements on small molecules, ωB97M-V missed three of our five marks. Its reaction enthalpies are off by 7 kJ/mol on average (8%) in 27 cases with no transition metal, which passed, and by 20 (24%) in 14 with one, which missed. Its 16 rates of abstraction are off threefold on average, which passed. Its 12 other rates are off twentyfold, and their changes between like cases by 106%, which missed. The worst are its only two of transition metals: Ti(NMe2)4 with NH3 is ten million times too slow, for no known reason, and Fe(CO)4 with H2, which changes spin, 20,000 times too fast. Its 20 activation energies are off by 7 kJ/mol (42%), which missed. In that order CCSD(T), which lacks that Ti case, is off by 6%, 16%, elevenfold, eightfold and 21%. Four more cases have no calculated rate. Nearly all the rates are of silanes and germanes, and none is of Mo, W, Ru, Rh or Ir, nor of an exchange between centres, a silylation, an addition to an oxo or a transfer of O.", "In 47 random cases with a rate, most of them small, a separate search from other random starts gave one over ten times higher in 1 (2%), by 300,000 times, and over ten times lower in 2.", "DFT refines only the potential's lowest saddle for a stage, unless that fails. "], "molecules": {"WOF4": {"spin": "singlet", "charges_e": ["W +1.01"], "dipole_D": 0.39, "symmetry_number": 4}, "HF": {"spin": "singlet", "reacting_bonds": ["H–F 0.93 Å, order 0.97"], "dipole_D": 1.9, "symmetry_number": 1}, "W(OH)F5": {"spin": "singlet", "reacting_bonds": ["W–F 1.85 Å, order 1.06", "H–O 0.96 Å, order 0.93"], "charges_e": ["W +0.96"], "dipole_D": 3.61, "symmetry_number": 1}}, "the_parted_bond_in_the_product": "H–F 3.36 Å, order 0.00", "reaction_enthalpy_at_298_K_kJ_mol": {"ωB97M-V": -42.7, "PW6B95-D3(BJ)": -41.2, "PBE0-D3(BJ)": -40.7, "r²SCAN-D4": -58.0, "CCSD(T)": -14.9, "range": "43.1 kJ/mol, 109% of their mean size", "signs": "agree"}, "of_which_zero_point_kJ_mol": 6.5, "reaction_entropy_at_298_K_J_mol_K": -119.3, "ωB97M-V_reaction_free_energy_at_1_bar_kJ_mol": {"100 °C": 2.1, "200 °C": 14.5, "300 °C": 26.7, "400 °C": 38.8}, "paths": [{"whole_spin": "singlet", "tries": 192, "path": "The lowest found. A lower one may exist.", "stages": [{"repeated": "So it was repeated in ωB97X-V, which gave any structure and vibrations here. ", "saddle_between": "the reactants' complex and the product, by descents in DFT", "imaginary_mode_cm-1": "1129i", "enthalpy_over_the_free_reactants_at_298_K_kJ_mol": {"ωB97M-V": 59.0, "PW6B95-D3(BJ)": 60.2, "PBE0-D3(BJ)": 55.3, "r²SCAN-D4": 37.5, "CCSD(T)": 74.2, "range": "36.7 kJ/mol, 64% of their mean size", "signs": "agree"}, "of_which_zero_point_kJ_mol": 0.2, "entropy_at_298_K_J_mol_K": -140.1, "parting": ["H–F 1.17 Å, order 0.46"], "forming": ["W–F 2.13 Å, order 0.51", "H–O 1.22 Å, order 0.45"], "charge_on_the_first_reactants_atoms_e": 0.0, "structure_Å": "W 0.00 0.00 0.00; F 1.82 0.25 -0.19; F -0.91 1.46 -0.61; F 0.04 -0.61 -1.74; F 0.18 0.88 1.61; O -1.24 -1.12 0.55; F 0.83 -1.80 0.77; H -0.34 -1.89 0.86"}], "lowest_complexes_found": [{"what": "the reactants' complex", "enthalpy_over_the_free_reactants_at_298_K_kJ_mol": {"ωB97M-V": -39.3, "PW6B95-D3(BJ)": -35.2, "PBE0-D3(BJ)": -32.9, "r²SCAN-D4": -40.4, "range": "7.5 kJ/mol, 20% of their mean size", "signs": "agree"}, "entropy_at_298_K_J_mol_K": -112.1, "parting": ["H–F 0.94 Å, order 0.92"], "forming": ["W–F 2.50 Å, order 0.16", "H–O 4.53 Å, order 0.00"], "charge_on_the_first_reactants_atoms_e": -0.16}]}], "rates": {"°C": [100, 200, 300, 400], "log10_rate_constant_cm3_per_molecule_and_s": {"ωB97M-V": [-21.6, -19.8, -18.6, -17.8], "PW6B95-D3(BJ)": [-21.8, -20.0, -18.8, -17.9], "PBE0-D3(BJ)": [-21.1, -19.4, -18.3, -17.5], "r²SCAN-D4": [-18.6, -17.5, -16.7, -16.1], "CCSD(T)": [-23.7, -21.5, -20.0, -19.0], "range": [5.1, 4.0, 3.3, 2.9]}, "ωB97M-V_log10_chance_per_collision": [-12.3, -10.6, -9.4, -8.6], "ωB97M-V_limited_at_300_°C_by": "a saddle", "ωB97M-V_tunnelling_factor_at_the_highest_saddle": [2.5, 1.7, 1.4, 1.3]}, "doubts": ["A single product has to lose its energy in collisions, so at a reactor's low pressure the rate can be far lower, or the product may fall apart in another way."], "run_times": ["search over shapes, conformers and spins, with the learned potential OrbMol-v2, 3 runs (2 to 8 atoms): 12 to 30 s each on 4 vCPUs (AMD EPYC).", "ωB97X-D3(BJ) relaxations and vibrations, and single points in four functionals, in PySCF, 2 runs (6 to 8 atoms): 185 to 607 s each on 8 vCPUs (AMD EPYC, Intel Xeon).", "ωB97X-D3(BJ) relaxations and vibrations, and single points in four functionals, in PySCF (2 atoms): 10 s on 4 vCPUs (AMD EPYC).", "search for a reaction's path, with the learned potential OrbMol-v2, 2 runs (8 atoms): 184 to 296 s each on 16 vCPUs (AMD EPYC, Intel Xeon).", "ωB97X-D3(BJ) saddle search and vibrations, and single points in four functionals, in PySCF (8 atoms): 1,130 s on 8 vCPUs (AMD EPYC).", "ωB97X-V saddle search and vibrations, and single points in four functionals, in PySCF (8 atoms): 1,020 s on 32 vCPUs (Intel Xeon).", "ωB97X-D3(BJ) relaxation of a complex, its vibrations, and single points in four functionals, in PySCF (8 atoms): 554 s on 8 vCPUs (Intel Xeon).", "CCSD(T) in a triple-zeta basis, and MP2 in that and a quadruple-zeta one, in PySCF, 2 runs (8 atoms): 960 to 1,571 s each on 16 vCPUs (Intel Xeon).", "CCSD(T) in a triple-zeta basis, and MP2 in that and a quadruple-zeta one, in PySCF (6 atoms): 486 s on 8 vCPUs (AMD EPYC).", "CCSD(T) in a triple-zeta basis, and MP2 in that and a quadruple-zeta one, in PySCF (2 atoms): 4 s on 4 vCPUs (AMD EPYC)."]}